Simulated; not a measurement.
{"property": "local vibrational modes of a defect", "host": "monoclinic HfO₂", "formula": "HfO2", "defect": "C on a site of O paired with Sr on a site of Hf", "symbol": "C_O–Sr_Hf", "charge": "+2", "space_group_of_the_host": "P2_1/c", "series": ["Local modes of C on a site of O paired with another defect, in monoclinic HfO₂", "Local modes of C_O–Sr_Hf in monoclinic HfO₂, by charge", "Local modes of C_O–Sr_Hf(+2) across hosts"], "method": "Every value is calculated by DFT, and not measured, in the plane-wave PAW program VASP 6.6.1, and is in the meta-GGA r²SCAN unless it's under another method's name. The cell has 96 sites, on the lattice of r²SCAN in our DFT code, with one mean-value k-point, a cutoff of 500 eV and the PAW files C_GW_new, Hf_sv_GW, O_GW_new and Sr_sv_GW. Its charge has a uniform background, and its forces no correction for that. Each run began with a rough one in PBEsol, from neutral atoms, whose mismatch in charge can set off a BRMIX warning there. The form and spin that it starts from were the lowest at this charge in HSE06, in a search of many sites, shapes and spins in our DFT code, on an earlier build, in which this charge is stable for some Fermi levels. That leaves out states whose carrier spreads into the host's bands. Such a search misses a lower form in about 4% of cases. r²SCAN relaxed that start, and moved the light atom (C#1) by ±0.02 Å along three axes. The other force constants began as the perfect supercell's in r²SCAN, with guessed springs for new bonds. Those that a local mode needs were then calculated, by further moves along it, until at least 95% of it lay along calculated moves. That analysis is by our own code. To compare methods, the screened hybrid HSE06 and the GGAs PBEsol and RPBE were each set to relax the defect in that cell, and to move it there along the highest of those modes, up to three (only the highest of a degenerate set), allowing for a small change in their shape. All keep that one lattice. Each method's own would change its values. There is no dispersion term, spin–orbit coupling, temperature or zero-point expansion of the lattice.", "lab_check": "For modes of heavier atoms, r²SCAN passed a check against 45 measured lines in semiconductors, with none in an oxide. It found no mode for one. Its harmonic values of the rest were 2.0% off on average and 9% at worst, and its changes between defects in one host were 8% off, with the right sign in 269 of the 270 that were over 3%. HSE06 was about 2% off, and PBEsol and RPBE 3 to 4% too low. Over both H and heavier atoms, 45 isotope shifts were 4.6% off. Most of the measured lines were read in abstracts, reviews and tables, and no mode in a gap of the host's bands was among them.", "known_error": "In 95 defects in oxides, nitrides and other crystals with wide gaps, a cell of about twice this size changed local modes by 0.5% on average and 2.6% at most, but for one that relaxed otherwise. A 2×2×2 k-mesh changed those of about 120 defects by 0.2% on average and 3% at most. Harder PAW files at 950 eV changed 115 defects' modes by 0.5% on average and 7% at most. Moving every atom changed three defects' by at most 0.2%. A mode near a band's edge can count as local in one cell and not in another, and one can be missed if it's weakly localised, above all in a gap, or if it lies mostly on a displaced neighbour. Under 1,000 cm⁻¹ HSE06's values, which come from its forces, are now and then rough. ", "definitions": "A local mode here lies outside the perfect crystal's phonon bands (over 1% above their top, or in a gap and 2.5% clear of them), and has at least 30% of its kinetic energy on the light atoms and their neighbours. The defect's other atoms may have modes of their own, which are given apart, and only where they were calculated and lie over 2% above the bands. The point group is that of the atoms within about 3 Å of the defect, to 0.05 Å. Modes that it makes degenerate are given as one, at their mean, since the cell's shape and its k-points can split them, and can lower the point group too. Wavenumbers are harmonic unless they're called anharmonic, and are for each element's commonest isotope. Whether a mode shows in infrared absorption or Raman scattering isn't calculated. A light atom's force constants and own wavenumbers are with every other atom held, along its three principal axes, and aren't lines of a spectrum. Its quartiles are those of the wavenumbers among which its kinetic energy along that axis is shared once all atoms move. Inside the host's bands these are rough, since they rest mostly on the perfect crystal's force constants, and are no sharp lines. A small v is a vacancy.", "structure_in_r²SCAN": {"shape": "One C lies between the sites, with 2 O at 1.30 to 1.35 Å and 2 Hf at 2.37 to 2.57 Å. One Sr lies 0.41 Å from a 7-fold site of Hf, with 7 O at 2.28 to 3.00 Å. A 3-fold site of O is empty, 3.74 Å from the C and 1.72 Å from the Sr. Those two atoms are 3.03 Å apart.", "point_group": "C1", "atoms_Å": {"C#1": "0.000 0.000 0.000", "O#2": "0.320 -0.768 -0.997", "O#3": "0.659 1.168 -0.141", "Hf#4": "-1.229 -0.419 1.980", "Hf#5": "2.335 0.044 -1.070", "Sr#6": "-0.654 -2.888 -0.632"}, "largest_force_left_eV/Å": 0.008}, "electrons_in_r²SCAN": {"net_spin_μB": 0, "least_gap_within_one_spin_at_the_k_point_eV": 3.25, "energies_of_other_net_spins_above_it_unrelaxed_eV": {"2 μB": 2.44}}, "top_of_the_host's_phonon_bands_in_r²SCAN": "820 cm⁻¹, from the force constants of a perfect cell of 144 sites. Those lack the long-range field of the longest longitudinal optical waves, which may lie higher, or in a gap. Without that field a gap among the optical bands can also close, and a mode in it then isn't listed.", "local_modes": [{"r²SCAN_wavenumber_cm⁻¹": 1311, "degeneracy": 1, "lies": "60% above the host's phonon bands", "motion": "It mainly stretches O#2–C#1.", "shares_of_its_kinetic_energy": {"C#1": 0.63, "O#2": 0.33, "O#3": 0.04}, "moves_for_a_longest_of_1": {"C#1": "-0.50 0.25 0.83", "O#2": "0.17 -0.35 -0.49", "O#3": "0.14 0.16 -0.08"}, "changes_of_bonds_with_those_moves": {"C#1–O#2": 1.53, "C#1–O#3": 0.33, "C#1–Hf#4": -0.92, "C#1–Hf#5": 0.8}, "isotopes_in_r²SCAN": [{"change": "¹³C in place of ¹²C at C#1", "wavenumber_cm⁻¹": 1280, "shift_cm⁻¹": -31.9}, {"change": "¹⁸O in place of ¹⁶O at O#2", "wavenumber_cm⁻¹": 1288, "shift_cm⁻¹": -23.5}], "by_method_cm⁻¹": {"r²SCAN": 1311, "HSE06": 1364, "PBEsol": 1290, "RPBE": 1291}, "methods'_range_as_%_of_their_mean": 5.6}, {"r²SCAN_wavenumber_cm⁻¹": 1088, "degeneracy": 1, "lies": "33% above the host's phonon bands", "motion": "It mainly stretches O#3–C#1.", "shares_of_its_kinetic_energy": {"C#1": 0.67, "O#3": 0.26, "O#2": 0.05}, "moves_for_a_longest_of_1": {"C#1": "-0.43 -0.90 0.01", "O#2": "0.04 0.20 0.10", "O#3": "0.28 0.45 -0.09"}, "changes_of_bonds_with_those_moves": {"C#1–O#2": -0.61, "C#1–O#3": 1.53, "C#1–Hf#4": -0.4, "C#1–Hf#5": 0.42}, "isotopes_in_r²SCAN": [{"change": "¹³C in place of ¹²C at C#1", "wavenumber_cm⁻¹": 1059, "shift_cm⁻¹": -28.4}, {"change": "¹⁸O in place of ¹⁶O at O#3", "wavenumber_cm⁻¹": 1072, "shift_cm⁻¹": -15.4}], "by_method_cm⁻¹": {"r²SCAN": 1088, "HSE06": 1171, "PBEsol": 1086, "RPBE": 1055}, "methods'_range_as_%_of_their_mean": 10.5}, {"r²SCAN_wavenumber_cm⁻¹": 855, "degeneracy": 1, "lies": "4% above the host's phonon bands, but so near them that the longest longitudinal optical waves, which the cell lacks, may reach it", "motion": "It's mostly a motion of other atoms, with under a tenth of its kinetic energy on C#1.", "shares_of_its_kinetic_energy": {"O#2": 0.43, "O#3": 0.42, "C#1": 0.1}, "moves_for_a_longest_of_1": {"C#1": "0.39 -0.01 -0.39", "O#2": "-0.40 -0.90 -0.16", "O#3": "-0.03 0.82 0.56"}, "changes_of_bonds_with_those_moves": {"C#1–O#2": 0.15, "C#1–O#3": 0.42, "C#1–Hf#4": 0.53, "C#1–Hf#5": -0.51}, "isotopes_in_r²SCAN": [{"change": "¹³C in place of ¹²C at C#1", "wavenumber_cm⁻¹": 851, "shift_cm⁻¹": -3.5}], "by_method_cm⁻¹": {"r²SCAN": 855, "HSE06": 869, "PBEsol": 830, "RPBE": 833}, "methods'_range_as_%_of_their_mean": 4.6}], "light_atoms_in_r²SCAN": [{"atom": "C#1", "neighbours_Å": {"O#2": 1.298, "O#3": 1.349, "Hf#4": 2.368, "Hf#5": 2.569}, "principal_axes": [{"axis": "-0.57 0.18 0.80", "force_constant_eV/Å²": 52.5, "own_wavenumber_cm⁻¹": 1091, "quartiles_cm⁻¹": [620, 1310, 1310]}, {"axis": "0.38 0.92 0.05", "force_constant_eV/Å²": 37.0, "own_wavenumber_cm⁻¹": 916, "quartiles_cm⁻¹": [390, 1090, 1090]}, {"axis": "0.73 -0.33 0.59", "force_constant_eV/Å²": 14.4, "own_wavenumber_cm⁻¹": 571, "quartiles_cm⁻¹": [440, 640, 660]}]}], "bonds_by_method_Å": {"mean from C#1 to O#2 and O#3": {"r²SCAN": 1.324, "HSE06": 1.312, "PBEsol": 1.328, "RPBE": 1.334}}, "host_crystal": {"primitive_cell_Å": ["5.1136 0.0000 -0.0068", "0.0000 5.1816 0.0000", "-0.8647 0.0000 5.2237"], "supercell_matrices": {"96 sites": [[0, 0, -2], [2, 0, 1], [-1, -2, 0]]}}, "run_times": ["r²SCAN relaxation, force constants and local modes, in VASP, in the small cell (96 atoms): 5,356 s on 16 vCPUs (AMD EPYC).", "HSE06 relaxation and displacements, in VASP, in the small cell (96 atoms): 9,466 s on 32 vCPUs (AMD EPYC).", "PBEsol relaxation and displacements, in VASP, in the small cell (96 atoms): 1,108 s on 16 vCPUs (AMD EPYC).", "RPBE relaxation and displacements, in VASP, in the small cell (96 atoms): 2,208 s on 16 vCPUs (AMD EPYC).", "r²SCAN single point at another spin, in VASP, in the small cell (96 atoms): 144 s on 32 vCPUs (Intel Xeon)."]}